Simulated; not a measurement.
{"material": "I-42m Ag₂BaGeS₄(001) on I4/mmm Ba₂ZrO₄(001)", "family": "junctions of semiconductors and insulators", "design": {"substrate": "Ba2ZrO4", "film": "Ag2BaGeS4", "fit": 1}, "method": "One abrupt interface between two stoichiometric slabs in vacuum, at 0 K, with the film strained to the substrate. Indices are on the axes of each space group's standard setting. Each crystal was relaxed beforehand in r²SCAN+rVV10 in VASP. The learned potential PET-MAD ranked its faces and endings, and with D3 chose the arrangement, and but for magnetic metals and some other magnets set the film's thinning and inner displacements and each slab's far face, which DFT holds as they are. r²SCAN+rVV10 in our DFT code (PAW, 480 eV, dipole correction) relaxed up to 6 Å on each side of the interface, and the same atoms of each slab alone, for up to three pairs of endings. The values are those of the pair with the highest work of separation less the cost of its two cuts, which is the potential's less what the bare slabs gain in DFT. Band edges are those of the unstrained bulk crystals in HSE06, plus any spin–orbit shift from r²SCAN in VASP, lined up by the atoms' potentials in each slab's middle, and followed to the interface along any field there.", "check_against_measurements": {"summary": "The valence offsets were compared with published measurements on 103 pairs, whatever face was measured, and the conduction offsets on 40, many of them derived from measured gaps. They were 0.91 and 0.93 eV off (root mean square). Half of the valence offsets were within 0.38 eV, but 19 missed by over 1 eV, and the worst by 3.9 eV. Sorted afterwards, those with a face that is said to be made neutral by a partly filled plane, or with a warning of a field, did no better than predicting no change, and those with a gap of over 6 eV were about 1.2 eV off. The work and the dipole are unchecked. About a fifth of the library was added after this comparison: most of its magnets, ordered alloys and semimetals, every crystal of over 24 atoms, and those with Pr, Nd or a noble gas.", "properties": {"valence offset": {"bar": "missed, with a mean error in a change of 0.92 eV, against a bar of 0.35 and 1.76 for predicting no change", "least_change_taken_as_resolved": "0.95 eV"}, "conduction offset": {"bar": "missed, with a mean error in a change of 0.70 eV, against a bar of 0.35 and 1.42 for predicting no change", "least_change_taken_as_resolved": "0.95 eV"}}}, "known_limit": "Our DFT code often warns that a k-mesh, which is shifted off Γ, lacks the crystal's symmetry. For 107 bulk crystals with that warning, the HSE06 gaps were within 0.1 eV of VASP's. Its effect on the slabs is untested.", "warnings": ["Nothing tests how far the two crystals would react in time, or whether this interface could be grown. Other faces, endings or oxygen contents can give very different values."], "caution": "Some of these results are doubtful; see the notes after them.", "substrate": {"formula": "Ba2ZrO4", "space_group": "I4/mmm", "lattice_lengths_A": [4.182, 4.182, 13.431], "face": "(001)", "cells_in_the_ending": 1, "outer_planes_before_relaxing": "BaO, ZrO₂ at 2.1 Å", "on_the_relaxed_bare_face": "each element's outermost atom lies at a depth of 0.0 Å for O, 0.1 Å for Ba and 2.1 Å for Zr", "hse06_gap_eV": 4.61, "r2scan_rvv10_gap_without_spin_orbit_coupling_eV": 3.61, "spin_orbit_coupling_included": true, "bare_ionisation_energy_eV": 4.77, "bare_electron_affinity_eV": 0.16}, "film": {"formula": "Ag2BaGeS4", "space_group": "I-42m", "lattice_lengths_A": [6.813, 6.813, 8.001], "face": "(001)", "cells_in_the_ending": 1, "outer_planes_before_relaxing": "Ag, S₂ at 0.7 Å, BaGe at 2.0 Å (the cut goes through a plane of Ag₂, and leaves it partly filled, with Ag)", "on_the_relaxed_bare_face": "each element's outermost atom lies at a depth of 0.0 Å for S, 0.1 Å for Ag, 1.2 Å for Ge and 1.5 Å for Ba", "note": "The lattice lengths are the unstrained crystal's, and the bare levels the strained film's.", "hse06_gap_eV": 1.63, "r2scan_rvv10_gap_without_spin_orbit_coupling_eV": 0.98, "spin_orbit_coupling_included": true, "bare_ionisation_energy_eV": 5.51, "bare_electron_affinity_eV": 3.88}, "fit": "2 cells of Ag₂BaGeS₄(001) on 5 of Ba₂ZrO₄(001), with [1-10] along [2-10], in 87.4 Å² and 201 atoms; the film is strained by −2.9% and −2.9% in the plane and +4.7% along its normal", "values": {"valence_offset_eV": 0.94, "conduction_offset_eV": -2.04, "work_of_separation_J_per_m2": 0.48, "shortest_distance_across_A": 2.22, "interface_dipole_eV": 1.68, "alignment": "straddling (type I), with the lower conduction edge in Ag₂BaGeS₄ and the higher valence edge in Ag₂BaGeS₄"}, "standard_errors": {}, "definitions": {"valence_offset_eV": "The film's valence edge less the substrate's.", "conduction_offset_eV": "The film's conduction edge less the substrate's.", "work_of_separation_J_per_m2": "The energy to part the interface into two relaxed slabs, with the film still strained.", "shortest_distance_across_A": "The shortest distance between an atom of the substrate and one of the film.", "interface_dipole_eV": "How far joining raises the film's levels against the substrate's, from where a common vacuum level puts them."}, "search": ["the learned potential PET-MAD, with D3's dispersion, relaxed 32 placings, and has a work of separation of 0.56 J/m² for this one", "Ba₂ZrO₄ ends, before relaxing and in one cell of its face, in BaO, ZrO₂ at 2.1 Å", "Ag₂BaGeS₄ ends, before relaxing and in one cell of its face, in Ag, S₂ at 0.7 Å, BaGe at 2.0 Å (the cut goes through a plane of Ag₂, and leaves it partly filled, with Ag)"], "other_endings": [], "bonding": "shortest distance across 2.22 Å (Ag–O, the film's atom first); contacts within 1.17 times their covalent radii and 0.7 Å of both atoms' shortest: Ag–O 2.3 per nm² at 2.22 Å, S–Ba 4.6 per nm² at 3.25–3.40 Å", "structure": {"cell_A": [[4.182, 8.363, 0.0], [-8.363, 4.182, 0.0], [0.0, 0.0, 57.6]], "symbols": "O Ba Zr O O Ba O O Ba Zr O O Ba O O Ba Zr O O Ba O O Ba Zr O O Ba O O Ba Zr O O Ba O O Ba Zr O O Ba O O Ba Zr O O Ba O O Ba Zr O O Ba O O Ba Zr O O Ba O O Ba Zr O O Ba O O Ba Zr O O Ba O O Ba Zr O O Ba O O Ba Zr O O Ba O O Ba Zr O O Ba O O Ba Zr O O Ba O Ag S S Ba Ge S S Ag Ag S S Ba Ge S S Ag Ag S S Ba Ge S S Ag Ag S S Ba Ge S S Ag Ag S S Ba Ge S S Ag Ag S S Ba Ge S S Ag Ag S S Ba Ge S S Ag Ag S S Ba Ge S S Ag Ag S S Ba Ge S S Ag Ag S S Ba Ge S S Ag Ag S S Ba Ge S S Ag Ag S S Ba Ge S S Ag", "substrate_atoms": 105, "positions_from_the_learned_potential_A": [[-4.19, 4.19, 6.73], [-2.09, 6.28, 6.85], [-4.18, 4.18, 8.79], [-2.1, 4.18, 8.8], [-4.19, 6.27, 8.8], [-2.09, 6.27, 10.8], [-4.19, 4.19, 10.94], [-2.09, 6.27, 13.41], [-4.18, 4.18, 13.54], [-2.09, 6.27, 15.52], [-4.18, 6.27, 15.52], [-2.09, 4.18, 15.52], [-4.18, 4.18, 17.51], [-2.09, 6.27, 17.64], [-4.18, 4.21, 20.16], [-2.1, 6.26, 20.27], [-4.17, 4.18, 22.3], [-2.09, 4.18, 22.28], [-4.19, 6.28, 22.3], [-2.09, 6.36, 24.28], [-4.12, 4.24, 24.41], [-4.19, 8.37, 6.73], [-2.09, 10.46, 6.85], [-4.18, 8.37, 8.79], [-2.1, 8.36, 8.8], [-4.19, 10.46, 8.8], [-2.09, 10.45, 10.8], [-4.19, 8.37, 10.94], [-2.09, 10.45, 13.41], [-4.18, 8.36, 13.54], [-2.09, 10.45, 15.52], [-4.18, 10.45, 15.52], [-2.09, 8.36, 15.52], [-4.18, 8.36, 17.51], [-2.09, 10.45, 17.64], [-4.24, 8.28, 20.06], [-2.07, 10.47, 20.25], [-4.19, 8.36, 22.21], [-2.09, 8.36, 22.12], [-4.18, 10.45, 22.06], [-2.14, 10.32, 24.2], [-4.02, 8.53, 24.24], [4.17, 8.37, 6.73], [-6.27, 6.28, 6.85], [-0.0, 0.0, 8.79], [-6.28, 4.18, 8.8], [-0.01, 2.09, 8.8], [-6.28, 6.27, 10.8], [-0.01, 0.01, 10.94], [-6.27, 6.27, 13.41], [0.0, 0.0, 13.54], [-6.27, 6.27, 15.52], [0.0, 2.09, 15.52], [-6.27, 4.18, 15.52], [0.0, 0.0, 17.51], [-6.27, 6.27, 17.64], [-8.29, 4.27, 20.07], [-6.27, 6.27, 20.27], [-8.34, 4.18, 22.23], [-6.26, 4.16, 22.33], [0.02, 2.09, 22.34], [-6.27, 6.31, 24.32], [4.01, 8.18, 24.25], [-0.01, 4.19, 6.73], [2.09, 6.28, 6.85], [-0.0, 4.18, 8.79], [2.09, 4.18, 8.8], [-0.01, 6.27, 8.8], [2.09, 6.27, 10.8], [-0.01, 4.19, 10.94], [2.09, 6.27, 13.41], [0.0, 4.18, 13.54], [2.09, 6.27, 15.52], [-0.0, 6.27, 15.52], [2.09, 4.18, 15.52], [0.0, 4.18, 17.51], [2.09, 6.27, 17.64], [0.0, 4.14, 20.15], [2.08, 6.26, 20.25], [-0.01, 4.18, 22.29], [2.09, 4.2, 22.31], [-0.0, 6.26, 22.21], [2.14, 6.37, 24.18], [-0.02, 4.18, 24.41], [-0.01, 8.37, 6.73], [-2.09, 2.09, 6.85], [-0.0, 8.37, 8.79], [2.09, 8.36, 8.8], [-0.01, 10.46, 8.8], [-2.09, 2.09, 10.8], [-0.01, 8.37, 10.94], [-2.09, 2.09, 13.41], [0.0, 8.36, 13.54], [-2.09, 2.09, 15.52], [0.0, 10.45, 15.52], [2.09, 8.36, 15.52], [0.0, 8.36, 17.51], [-2.09, 2.09, 17.64], [0.01, 8.37, 20.04], [-2.07, 2.09, 20.27], [0.0, 8.36, 22.2], [2.1, 8.35, 22.12], [-4.18, 2.1, 22.24], [-2.1, 1.98, 24.3], [0.01, 8.37, 24.21], [-1.06, 1.12, 50.82], [-2.54, 9.68, 50.87], [2.53, 7.19, 50.87], [-0.02, 8.42, 49.33], [-4.2, 10.52, 49.66], [-1.3, 5.8, 48.28], [-2.93, 2.68, 48.3], [1.03, 5.29, 47.42], [-3.16, 7.38, 47.54], [1.6, 7.63, 46.57], [-1.64, 9.22, 46.57], [-4.21, 10.51, 45.31], [-0.02, 8.42, 45.31], [0.77, 10.03, 44.03], [-0.83, 6.82, 44.03], [-1.07, 1.11, 43.22], [1.02, 5.29, 43.22], [-2.6, 9.71, 42.4], [2.56, 7.13, 42.4], [-0.02, 8.42, 41.12], [-4.2, 10.51, 41.12], [-1.32, 5.84, 39.84], [-2.92, 2.64, 39.85], [1.02, 5.29, 39.03], [-1.07, 1.11, 39.03], [1.58, 7.62, 38.21], [-1.62, 9.22, 38.22], [-4.21, 10.51, 36.94], [-0.02, 8.42, 36.93], [0.77, 10.03, 35.65], [-0.83, 6.82, 35.66], [-1.07, 1.11, 34.84], [1.02, 5.29, 34.84], [-2.6, 9.71, 34.03], [2.56, 7.13, 34.03], [-0.02, 8.42, 32.75], [-4.2, 10.51, 32.75], [-1.3, 5.86, 31.49], [-2.93, 2.62, 31.49], [1.02, 5.3, 30.56], [-1.09, 1.09, 30.61], [1.56, 7.65, 29.68], [-1.61, 9.2, 29.68], [-4.21, 10.52, 28.69], [-0.03, 8.42, 28.33], [-3.4, 1.8, 27.22], [-0.85, 6.69, 27.21], [0.6, 4.77, 26.51], [-3.15, 7.39, 50.82], [-0.45, 3.41, 50.87], [-3.75, 5.1, 50.87], [-6.29, 6.33, 49.33], [-2.1, 4.25, 49.66], [-3.39, 12.07, 48.28], [-5.02, 8.95, 48.3], [-5.24, 3.2, 47.42], [-1.07, 1.11, 47.54], [-4.67, 5.54, 46.57], [0.45, 2.95, 46.57], [-2.12, 4.24, 45.31], [-6.3, 6.33, 45.31], [-5.5, 7.93, 44.03], [-7.1, 4.73, 44.03], [-3.16, 7.38, 43.22], [-5.25, 3.2, 43.22], [-0.51, 3.44, 42.4], [-3.72, 5.04, 42.4], [-6.3, 6.33, 41.12], [-2.11, 4.24, 41.12], [-3.41, 12.12, 39.84], [-5.01, 8.91, 39.85], [-5.25, 3.2, 39.03], [-3.16, 7.38, 39.03], [-4.69, 5.53, 38.21], [0.47, 2.95, 38.22], [-2.12, 4.24, 36.94], [-6.3, 6.33, 36.93], [-5.5, 7.93, 35.65], [-7.1, 4.73, 35.66], [-3.16, 7.38, 34.84], [-5.25, 3.2, 34.84], [-0.51, 3.44, 34.03], [-3.72, 5.04, 34.03], [-6.3, 6.33, 32.75], [-2.11, 4.24, 32.75], [-3.4, 12.11, 31.46], [-5.02, 8.91, 31.46], [-5.25, 3.18, 30.56], [-3.15, 7.39, 30.61], [-4.72, 5.57, 29.76], [0.48, 2.91, 29.76], [-2.12, 4.24, 28.81], [-6.3, 6.33, 28.41], [-5.55, 7.98, 27.14], [-7.05, 4.69, 27.13], [-4.84, 3.72, 26.48]], "relaxed_positions_A": [[-4.19, 4.19, 6.73], [-2.09, 6.28, 6.85], [-4.18, 4.18, 8.79], [-2.1, 4.18, 8.8], [-4.19, 6.27, 8.8], [-2.09, 6.27, 10.8], [-4.19, 4.19, 10.94], [-2.09, 6.27, 13.41], [-4.18, 4.18, 13.54], [-2.09, 6.27, 15.52], [-4.18, 6.27, 15.52], [-2.09, 4.18, 15.52], [-4.18, 4.18, 17.51], [-2.09, 6.27, 17.64], [-4.19, 4.21, 20.18], [-2.11, 6.27, 20.26], [-4.17, 4.19, 22.29], [-2.09, 4.18, 22.29], [-4.19, 6.28, 22.31], [-2.07, 6.36, 24.26], [-4.1, 4.25, 24.44], [-4.19, 8.37, 6.73], [-2.09, 10.46, 6.85], [-4.18, 8.37, 8.79], [-2.1, 8.36, 8.8], [-4.19, 10.46, 8.8], [-2.09, 10.45, 10.8], [-4.19, 8.37, 10.94], [-2.09, 10.45, 13.41], [-4.18, 8.36, 13.54], [-2.09, 10.45, 15.52], [-4.18, 10.45, 15.52], [-2.09, 8.36, 15.52], [-4.18, 8.36, 17.51], [-2.09, 10.45, 17.64], [-4.24, 8.29, 20.09], [-2.07, 10.47, 20.25], [-4.2, 8.37, 22.22], [-2.09, 8.37, 22.15], [-4.18, 10.46, 22.1], [-2.14, 10.32, 24.19], [-4.03, 8.52, 24.26], [4.17, 8.37, 6.73], [-6.27, 6.28, 6.85], [-0.0, 0.0, 8.79], [-6.28, 4.18, 8.8], [-0.01, 2.09, 8.8], [-6.28, 6.27, 10.8], [-0.01, 0.01, 10.94], [-6.27, 6.27, 13.41], [0.0, 0.0, 13.54], [-6.27, 6.27, 15.52], [0.0, 2.09, 15.52], [-6.27, 4.18, 15.52], [0.0, 0.0, 17.51], [-6.27, 6.27, 17.64], [-8.29, 4.26, 20.1], [-6.27, 6.27, 20.27], [-8.34, 4.18, 22.24], [-6.26, 4.17, 22.35], [0.02, 2.09, 22.34], [-6.26, 6.3, 24.32], [4.02, 8.19, 24.27], [-0.01, 4.19, 6.73], [2.09, 6.28, 6.85], [-0.0, 4.18, 8.79], [2.09, 4.18, 8.8], [-0.01, 6.27, 8.8], [2.09, 6.27, 10.8], [-0.01, 4.19, 10.94], [2.09, 6.27, 13.41], [0.0, 4.18, 13.54], [2.09, 6.27, 15.52], [0.0, 6.27, 15.52], [2.09, 4.18, 15.52], [0.0, 4.18, 17.51], [2.09, 6.27, 17.64], [0.0, 4.14, 20.18], [2.08, 6.27, 20.25], [-0.01, 4.18, 22.28], [2.08, 4.2, 22.33], [-0.0, 6.26, 22.24], [2.14, 6.39, 24.18], [-0.06, 4.15, 24.43], [-0.01, 8.37, 6.73], [-2.09, 2.09, 6.85], [-0.0, 8.37, 8.79], [2.09, 8.36, 8.8], [-0.01, 10.46, 8.8], [-2.09, 2.09, 10.8], [-0.01, 8.37, 10.94], [-2.09, 2.09, 13.41], [0.0, 8.36, 13.54], [-2.09, 2.09, 15.52], [0.0, 10.45, 15.52], [2.09, 8.36, 15.52], [0.0, 8.36, 17.51], [-2.09, 2.09, 17.64], [0.0, 8.37, 20.06], [-2.07, 2.09, 20.26], [0.0, 8.36, 22.21], [2.1, 8.36, 22.15], [-4.17, 2.11, 22.26], [-2.11, 2.0, 24.27], [0.01, 8.36, 24.22], [-1.06, 1.11, 50.84], [-2.55, 9.67, 50.88], [2.52, 7.19, 50.88], [-0.03, 8.41, 49.34], [-4.2, 10.51, 49.67], [-1.31, 5.79, 48.29], [-2.93, 2.67, 48.31], [1.02, 5.28, 47.43], [-3.16, 7.38, 47.55], [1.59, 7.62, 46.58], [-1.65, 9.21, 46.58], [-4.21, 10.51, 45.32], [-0.03, 8.41, 45.32], [0.77, 10.02, 44.04], [-0.84, 6.81, 44.04], [-1.08, 1.1, 43.23], [1.01, 5.28, 43.23], [-2.61, 9.71, 42.41], [2.55, 7.13, 42.41], [-0.03, 8.41, 41.13], [-4.21, 10.51, 41.13], [-1.33, 5.84, 39.85], [-2.93, 2.63, 39.86], [1.01, 5.28, 39.04], [-1.08, 1.1, 39.04], [1.57, 7.62, 38.22], [-1.63, 9.22, 38.23], [-4.21, 10.51, 36.95], [-0.03, 8.41, 36.95], [0.77, 10.02, 35.66], [-0.84, 6.81, 35.67], [-1.08, 1.1, 34.85], [1.01, 5.28, 34.85], [-2.61, 9.71, 34.04], [2.55, 7.13, 34.04], [-0.03, 8.41, 32.76], [-4.21, 10.51, 32.76], [-1.3, 5.84, 31.5], [-2.94, 2.62, 31.5], [1.02, 5.29, 30.54], [-1.09, 1.08, 30.62], [1.55, 7.64, 29.73], [-1.61, 9.19, 29.73], [-4.21, 10.51, 28.67], [-0.03, 8.41, 28.36], [-3.42, 1.79, 27.25], [-0.85, 6.66, 27.27], [0.58, 4.72, 26.49], [-3.15, 7.38, 50.84], [-0.46, 3.4, 50.88], [-3.75, 5.1, 50.88], [-6.3, 6.32, 49.34], [-2.11, 4.24, 49.67], [-3.4, 12.07, 48.29], [-5.02, 8.95, 48.31], [-5.25, 3.19, 47.43], [-1.07, 1.1, 47.55], [-4.68, 5.53, 46.58], [0.44, 2.94, 46.58], [-2.12, 4.23, 45.32], [-6.3, 6.32, 45.32], [-5.51, 7.93, 44.04], [-7.11, 4.72, 44.04], [-3.17, 7.37, 43.23], [-5.26, 3.19, 43.23], [-0.52, 3.44, 42.41], [-3.72, 5.04, 42.41], [-6.3, 6.32, 41.13], [-2.12, 4.23, 41.13], [-3.42, 12.11, 39.85], [-5.02, 8.9, 39.86], [-5.26, 3.19, 39.04], [-3.17, 7.37, 39.04], [-4.7, 5.53, 38.22], [0.46, 2.94, 38.23], [-2.12, 4.23, 36.95], [-6.3, 6.32, 36.95], [-5.51, 7.93, 35.66], [-7.11, 4.72, 35.67], [-3.17, 7.37, 34.85], [-5.26, 3.19, 34.85], [-0.52, 3.44, 34.04], [-3.72, 5.04, 34.04], [-6.3, 6.32, 32.76], [-2.12, 4.23, 32.76], [-3.4, 12.1, 31.48], [-5.02, 8.91, 31.48], [-5.26, 3.17, 30.54], [-3.15, 7.39, 30.62], [-4.73, 5.56, 29.82], [0.48, 2.91, 29.82], [-2.13, 4.22, 28.8], [-6.3, 6.33, 28.45], [-5.54, 7.97, 27.19], [-7.06, 4.69, 27.18], [-4.84, 3.75, 26.47]], "largest_force_eV_per_A": 0.011}, "notes_on_the_results": {"warnings": ["Ag₂BaGeS₄'s bare levels, and so the dipole, are those of its partly filled plane, and may be far from a real surface's. So may the line-up, where the crystals hardly bond."]}, "run_times": ["structure search with the learned potential PET-MAD and D3 (201 atoms): 553 s on 16 vCPUs (AMD EPYC).", "r²SCAN+rVV10 potentials and edges of a bulk crystal in our DFT code, 2 runs (7 to 8 atoms): 5 to 8 s each on 16 vCPUs (AMD EPYC).", "HSE06 band edges of a bulk crystal in our DFT code, 2 runs (7 to 8 atoms): 9 to 12 s each on 16 vCPUs (AMD EPYC).", "r²SCAN+rVV10 relaxation of a slab in our DFT code, 3 runs (96 to 201 atoms): 44 to 1,243 s each on 16 vCPUs (AMD EPYC).", "r²SCAN+rVV10 single point of a slab in our DFT code, 3 runs (96 to 201 atoms): 43 to 306 s each on 16 vCPUs (AMD EPYC)."]}